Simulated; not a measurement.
{"property": "segregation of a dopant, solute or vacancy to a planar fault", "host": "Si", "host_structure": "diamond-cubic", "fault": "intrinsic stacking fault on (1 1 1)", "guest": "interstitial H, at a charge of +1", "series": ["Interstitials at the intrinsic stacking fault on (1 1 1) in diamond-cubic Si"], "definition": "A segregation energy is that of the cell with the guest at a site, less that with it at the reference, 11.0 Å from the fault's middle. A negative one means that the fault binds the guest. The cell has a uniform background of opposite charge, and no free carriers. The record is for this charge alone, which needn't be the stable one.", "method": "r²SCAN in VASP 6.6.1, with plane waves and PAW, in a fixed periodic cell of 192 sites, in which the faults lie 25 Å apart and the guest 13.3 Å from its images. The learned potential PET-MAD, which knows no charge, relaxed 17 starts, in the empty spheres and bonds near the fault and far from it. r²SCAN relaxed every atom from 12 starts, among them the potential's lowest forms, shaken and without symmetry. It took the PAW files Si and H, and our own optimiser moved the atoms. Any Bader charges are critic2's, on VASP's grid, and any moments are within the PAW spheres. The plane waves had a cutoff of 350 eV, with Gaussian smearing of 0.01 eV, and energies are taken to zero width. The k-mesh was 2×2×1, shifted off Γ. Each final structure was run with and without spin, unless it had closed shells and a gap of over 0.4 eV, and the lower state kept. HSE06 and PBEsol repeated the main sites as single points on r²SCAN's structures, at 350 and 350 eV. The structures were scaled by 0.999 for PBEsol, which brings the pure host to that functional's own volume. HSE06 began from r²SCAN's spin, at the one k-point (¼, ¼, ¼) and with a coarser grid for the orbitals, and its energies add r²SCAN's change from those to its own mesh and grid. There is no spin–orbit coupling, and no vibration or temperature. Neighbours are listed out to 2.87 Å, or to 1.22 times the nearest one's distance if that is more. The clean fault's and the perfect crystal's values are from smaller cells, with their own meshes and cutoffs. VASP's warning BRMIX is harmless where it comes from starting a charged cell with neutral atoms' densities.", "known_errors": "No segregation energy has been checked against a measurement. Wider or longer cells moved ten guests' energies by 0.003 eV (3%) on average, and at most by 0.019. A search with about three times the starts, and harder shakes, changed one of 32 cases drawn at random by over 0.01 eV: an interstitial H, by 0.08. None of those guests had a lone pair. Any checks and tests that are quoted were made in another program, our DFT code, on like cells. On 33 cases in semiconductors, the two programs' segregation energies differed on average by 0.005 eV (2%) in r²SCAN and 0.004 (2%) in HSE06, and at most by 0.04 of 1.5 eV.", "segregation_energy_on_the_lowest_site_found_in_the_fault's_own_layers_eV": {"r2SCAN": -0.036, "HSE06": -0.033, "PBEsol": -0.034}, "agreement": "The methods agree on the sign. They span 0.003, or 9% of their mean size.", "sites": [{"height_ang": -0.01, "segregation_energy_eV": {"r2SCAN": 0.0}, "r2SCAN": {"neighbours_ang": "2 Si at 1.587", "bader_charge_e": -0.7, "gap_on_a_mesh_that_misses_the_band_edges_eV": 0.77}}, {"height_ang": -1.58, "segregation_energy_eV": {"r2SCAN": -0.036, "HSE06": -0.033, "PBEsol": -0.034}, "r2SCAN": {"neighbours_ang": "1 Si at 1.586, 1 Si at 1.591", "bader_charge_e": -0.7, "gap_on_a_mesh_that_misses_the_band_edges_eV": 0.98}}, {"height_ang": -1.94, "segregation_energy_eV": {"r2SCAN": 0.85}, "r2SCAN": {"neighbours_ang": "1 Si at 1.619, 1 Si at 2.356, 1 Si at 2.638, 1 Si at 2.644, 2 Si at 2.700", "bader_charge_e": -0.5, "moment_muB": 0.11, "gap_on_a_mesh_that_misses_the_band_edges_eV": 0.0}}, {"height_ang": -3.12, "segregation_energy_eV": {"r2SCAN": 0.0}, "r2SCAN": {"neighbours_ang": "1 Si at 1.581, 1 Si at 1.588", "bader_charge_e": -0.7, "gap_on_a_mesh_that_misses_the_band_edges_eV": 0.78}}, {"height_ang": -4.73, "segregation_energy_eV": {"r2SCAN": 0.01}, "r2SCAN": {"neighbours_ang": "2 Si at 1.583", "bader_charge_e": -0.7, "gap_on_a_mesh_that_misses_the_band_edges_eV": 0.88}}, {"height_ang": -11.01, "role": "the reference", "stands_at_eV": 0.0, "r2SCAN": {"neighbours_ang": "2 Si at 1.584", "bader_charge_e": -0.7, "gap_on_a_mesh_that_misses_the_band_edges_eV": 0.76}}, {"height_ang": 12.58, "segregation_energy_eV": {"r2SCAN": 0.008}, "r2SCAN": {"neighbours_ang": "2 Si at 1.583", "bader_charge_e": -0.7, "gap_on_a_mesh_that_misses_the_band_edges_eV": 0.71}}], "clean_fault_r2SCAN": {"energy_mJ_per_m2": 55.2, "expansion_along_the_normal_ang": 0.042, "volume_for_each_site_ang3": 20.16}, "perfect_crystal_r2SCAN": {"space_group": "Fd-3m (227)", "unstrained_cell_to_which_the_indices_refer": {"a_ang": 5.44, "b_ang": 5.44, "c_ang": 5.44, "alpha": 90.0, "beta": 90.0, "gamma": 90.0}, "bulk_modulus_at_fixed_shape_and_sites_GPa": 98, "unstrained_gap_on_its_own_denser_mesh_eV": 0.78}, "structures_r2SCAN": {"about": "The atoms are those nearest the guest, in Å from it, with z along the fault's normal.", "cell_ang": [[11.54, -6.663, 0.0], [0.0, 13.325, 0.0], [0.0, 0.0, 25.168]], "at_a_height_of_-1.58_ang": ["H 0.000 0.000 0.000", "Si 0.020 0.062 1.585", "Si 0.020 0.062 -1.589", "Si 0.021 -2.230 -2.037", "Si 0.021 -2.230 2.038", "Si -1.964 1.208 -2.030", "Si -1.965 1.209 2.031", "Si 2.005 1.208 -2.027", "Si 2.005 1.208 2.028", "Si -1.916 -3.271 -1.188", "Si -1.915 -3.271 1.186", "Si 1.957 -3.271 1.186", "Si 1.957 -3.271 -1.188", "Si -3.836 0.051 -1.187", "Si -3.836 0.052 1.186", "Si 3.878 0.051 -1.187", "Si 3.878 0.052 1.186", "Si -1.899 3.408 -1.187", "Si -1.899 3.408 1.186", "Si 1.940 3.408 1.186", "Si 1.940 3.409 -1.187"], "at_the_reference": ["H 0.000 0.000 0.000", "Si -0.016 -0.034 1.582", "Si -0.017 -0.034 -1.584", "Si -0.016 2.256 2.027", "Si 1.967 1.111 -2.027", "Si -2.001 1.110 -2.024", "Si 1.967 -1.180 2.023", "Si -2.000 -1.180 2.021", "Si -0.017 -2.326 -2.020", "Si 1.900 3.308 -1.179", "Si 1.921 3.296 1.179", "Si -1.932 3.309 -1.178", "Si -1.954 3.296 1.180", "Si 3.837 -0.047 -1.179", "Si 3.837 -0.022 1.179", "Si -3.871 -0.022 1.179", "Si -3.871 -0.047 -1.179", "Si 1.922 -3.367 -1.178", "Si 1.900 -3.379 1.180", "Si -1.955 -3.367 -1.178", "Si -1.933 -3.379 1.179"]}, "run_times": ["r²SCAN relaxation of the perfect crystal, in VASP (2 atoms): 40 s on 16 vCPUs (AMD EPYC).", "r²SCAN relaxation of a fault, with single points of it and of the perfect crystal, in VASP (16 atoms): 158 s on 32 vCPUs (AMD EPYC).", "a search of a guest's sites and forms on the learned potential PET-MAD (192 atoms): 81 s on 16 vCPUs (Intel Xeon).", "r²SCAN runs of the wide cell without a guest, in VASP, 2 runs (192 atoms): 510 to 1,831 s each on 32 vCPUs (AMD EPYC).", "r²SCAN relaxation and single point of a guest at one site, in VASP, 12 runs (193 atoms): 1,212 to 8,854 s each on 32 vCPUs (AMD EPYC, Intel Xeon).", "HSE06 single points on r²SCAN's structures, in VASP, 2 runs (193 atoms): 1,061 to 1,084 s each on 32 vCPUs (AMD EPYC, Intel Xeon).", "PBEsol search for the perfect crystal's volume, in VASP (2 atoms): 10 s on 16 vCPUs (Intel Xeon).", "PBEsol single points on r²SCAN's structures, in VASP, 2 runs (193 atoms): 197 to 241 s each on 32 vCPUs (AMD EPYC)."]}